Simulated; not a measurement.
{"formula": "ScNi2Al2", "space_group": "P4/nmm", "property": "orbital make-up of the electronic states", "method": {"name": "r²SCAN, with Löwdin's projections of the states", "program": "our DFT code", "known_error": "In our tests on 61 crystals, our DFT code and VASP agreed within 0.05 eV on a centre and 1 point on a share nine times in ten, but another choice of orbitals often changes a share by 10 to 60% of itself, and typically moves a centre by 0.1 eV, or by 0.3 for an early metal's d and 0.7 for a metal's p."}, "notes": ["Our DFT code projects the states on free atoms' orbitals, made orthogonal by Löwdin's method, and our own script averages over energy, so counts and shares are approximate.", "A shell's centre is the mean energy of the middle 80% of its filled states, over all its element's atoms, and its marks are the means around their 10% and 90% points. Its count includes its share of the bonds, so a formally empty shell has one too.", "Energies are from the Fermi level, and states are counted down to −12 eV, or −17 for Sc 3d and Al 3p. A shell may have gaps between its marks, so its centre is a mean and needn't be a level. Weight in a distant band can pull a mark far out, and the centre too.", "Densities of states are of both spins, and are converged to about 5%, except beside narrow peaks and in dips. Those at the Fermi level are averaged over about 0.1 eV, so beside a steep edge they take in its tail.", "The rest of the states lies in shells that aren't named, such as most elements' outer s, or in no orbital, as between the atoms. Most metals' empty p shells aren't projected on, so their neighbours' counts and shares take in part of that weight.", "The d shell of Sc is wide enough to take in part of the neighbours' states, so its weight in the filled states and at the Fermi level can be too high."], "structure": {"origin_choice": 2, "cell": {"a": 3.799, "c": 10.389}, "sites": [["Sc", "2c", 0.25, 0.25, 0.2605], ["Ni", "2a", 0.75, 0.25, 0], ["Ni", "2c", 0.25, 0.25, 0.643], ["Al", "2b", 0.75, 0.25, 0.5], ["Al", "2c", 0.25, 0.25, 0.867]], "relaxed_in": "r²SCAN", "starting_structure": "a guess, made by putting other elements into a known structure and scaling its cell"}, "values": {"filled_shells": {"Sc 3d": {"electrons_per_atom": 1.8, "centre_eV": -2.01, "lower_mark_eV": -5.0, "upper_mark_eV": -0.2}, "Ni 3d": {"electrons_per_atom": 8.9, "centre_eV": -2.18, "lower_mark_eV": -3.3, "upper_mark_eV": -1.2}, "Al 3p": {"electrons_per_atom": 2.5, "centre_eV": -3.24, "lower_mark_eV": -6.8, "upper_mark_eV": -0.6}}, "states_at_the_fermi_level_per_eV_per_atom": 0.54, "mean_states_per_eV_per_atom_in_ranges_from_the_fermi_level": {"−1.5 to 0 eV": 0.67, "−0.3 to 0 eV": 0.52, "0 to 0.3 eV": 0.72, "0 to 1.5 eV": 0.56}, "shares_at_the_fermi_level_percent": {"Sc 3d": 32, "Al 3p": 31, "Ni 3d": 27, "the rest": 9}, "states_at_the_fermi_level_per_eV_per_atom_of_its_element": {"Sc 3d": 0.88, "Ni 3d": 0.37, "Al 3p": 0.42}}, "ground_state": {"method": "r²SCAN", "program": "our DFT code", "energy_above_hull_meV_per_atom": 138, "magnetic_order": "none"}, "notes_on_the_results": {"notes": ["Within 1.5 eV of the Fermi level the density of states, per eV and atom and averaged over about 0.1 eV, is highest (1.58) at the lower end of that range. Within 1.5 eV of the Fermi level it is lowest (0.37) at +1.35 eV."]}, "run_times": {"this_property": ["Our DFT code, r²SCAN single point with density of states (10 atoms, 324 k-points, 2,023-point k-mesh for the density of states): 13 s on 16 vCPUs (AMD EPYC)."]}}